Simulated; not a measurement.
{"formula": "FrZn2HP2O8", "space_group": "Cmce", "property": "Bader charges", "method": {"name": "r²SCAN, with Bader's analysis of the density", "program": "our DFT code", "known_error": "In our tests on over 100 crystals, our DFT code's and VASP's mean charges of an element differed by 0.01 e in the median, and by about 0.3 e at most, in perchlorates, where our DFT code's match a calculation with all the electrons."}, "notes": ["A Bader charge is not an oxidation state: in a salt it's usually smaller, and in an alloy it also counts how the atoms share the space.", "Our own script averages the atoms' charges, and gives any maximum of the density on a bond between two like atoms of a non-metal or metalloid to those atoms.", "The values leave out spin–orbit coupling.", "The remaining notes are on the crystal's structure and ground state.", "Nearly all the compounds of Fr from which the hull is built are copies of like elements' compounds, so a missing competing phase is likelier than usual.", "The gap in r²SCAN is typically 20 to 30% too narrow, by our tests."], "values": {"mean_charges_e": {"Fr": 0.94, "Zn": 1.41, "H": 0.66, "P": 3.87, "O": -1.52}, "mean_basin_volumes_Å3": {"Fr": 42.4, "Zn": 10.6, "H": 1.1, "P": 2.9, "O": 17.1}}, "structure": {"cell": {"a": 6.625, "b": 16.004, "c": 7.85}, "sites": [["Fr", "4a", 0, 0, 0], ["Zn", "8e", 0.25, 0.2338, 0.25], ["H", "4b", 0.5, 0, 0], ["P", "8f", 0, 0.1437, 0.5393], ["O", "8f", 0, 0.0535, 0.6073], ["O", "8f", 0, 0.2031, 0.6998], ["O", "16g", 0.193, 0.1601, 0.4384]], "relaxed_in": "r²SCAN", "starting_structure": "a guess, made by putting other elements into another crystal's structure, with its cell estimated from like compounds, by learned potentials and a fit to DFT's volumes"}, "ground_state": {"method": "r²SCAN", "program": "our DFT code", "energy_above_hull_meV_per_atom": 0, "magnetic_order": "none"}, "run_times": {"this_property": ["Our DFT code, r²SCAN single point with Bader charges (28 atoms, 96 k-points): 32 s on 16 vCPUs (Intel Xeon)."]}}